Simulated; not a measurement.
{"step": "CH3N* → CH2N* + H*", "face": "TiSi(210)", "method": "r²SCAN+rVV10 single points in two plane-wave PAW programs, our DFT code and VASP 6.6.1 (at 600 eV, mostly on its GW or hard potentials, with real-space projectors and from a rough start in RPBE), on a saddle and the minima on its two sides, as rev-vdW-DF2 made them from a learned potential's path. They share the slab of 64 atoms, the k-mesh and the smearing. Both values are without spin, so that they can be compared. rev-vdW-DF2 found no moment at the saddle, though r²SCAN may have a lower, magnetic state. The minima needn't be the lowest states of the reactants and products, and a star marks what is adsorbed. This tests the programs, and says nothing of the functional's own error.", "bonded": {"before": "C to 1 Ti; N to 1 Si and 2 Ti", "top": "C to 1 Ti; H to 1 Ti; N to 1 Si and 2 Ti", "after": "C to 1 Ti; H to 1 Si and 1 Ti; N to 1 Si and 2 Ti"}, "top_above_the_minimum_before_it_eV": {"our DFT code": 0.791, "VASP": 0.79, "difference": "0.001 eV, 0.1% of their mean size"}, "top_above_the_minimum_after_it_eV": {"our DFT code": 0.141, "VASP": 0.143, "difference": "0.002 eV, 1.4% of their mean size"}, "run_times": ["r²SCAN+rVV10 single point on a slab in our DFT code, with a search for lower electronic states, 3 runs (69 atoms): 138 to 234 s each on 16 vCPUs (AMD EPYC, Intel Xeon)."]}